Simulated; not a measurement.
{"material": "F-43m LiZnN(110) on F-43m ZnTe(110)", "family": "junctions of semiconductors and insulators", "design": {"substrate": "ZnTe", "film": "LiZnN", "fit": 1}, "method": "One abrupt interface between two stoichiometric slabs in vacuum, at 0 K, with the film strained to the substrate. Indices are on the axes of each space group's standard setting. Each crystal was relaxed beforehand in r²SCAN+rVV10 in VASP. The learned potential PET-MAD ranked its faces and endings, and with D3 chose the arrangement, and but for magnetic metals and some other magnets set the film's thinning and inner displacements and each slab's far face, which DFT holds as they are. r²SCAN+rVV10 in our DFT code (PAW, 480 eV, dipole correction) relaxed up to 6 Å on each side of the interface, and the same atoms of each slab alone, for up to three pairs of endings. The values are those of the pair with the highest work of separation less the cost of its two cuts, which is the potential's less what the bare slabs gain in DFT. Band edges are those of the unstrained bulk crystals in HSE06, plus any spin–orbit shift from r²SCAN in VASP, lined up by the atoms' potentials in each slab's middle, and followed to the interface along any field there.", "check_against_measurements": {"summary": "The valence offsets were compared with published measurements on 103 pairs, whatever face was measured, and the conduction offsets on 40, many of them derived from measured gaps. They were 0.91 and 0.93 eV off (root mean square). Half of the valence offsets were within 0.38 eV, but 19 missed by over 1 eV, and the worst by 3.9 eV. Sorted afterwards, those with a face that is said to be made neutral by a partly filled plane, or with a warning of a field, did no better than predicting no change, and those with a gap of over 6 eV were about 1.2 eV off. The work and the dipole are unchecked. About a fifth of the library was added after this comparison: most of its magnets, ordered alloys and semimetals, every crystal of over 24 atoms, and those with Pr, Nd or a noble gas.", "properties": {"valence offset": {"bar": "missed, with a mean error in a change of 0.92 eV, against a bar of 0.35 and 1.76 for predicting no change", "least_change_taken_as_resolved": "0.95 eV"}, "conduction offset": {"bar": "missed, with a mean error in a change of 0.70 eV, against a bar of 0.35 and 1.42 for predicting no change", "least_change_taken_as_resolved": "0.95 eV"}}}, "known_limit": "Our DFT code often warns that a k-mesh, which is shifted off Γ, lacks the crystal's symmetry. For 107 bulk crystals with that warning, the HSE06 gaps were within 0.1 eV of VASP's. Its effect on the slabs is untested.", "warnings": ["Nothing tests how far the two crystals would react in time, or whether this interface could be grown. Other faces, endings or oxygen contents can give very different values."], "caution": "Some of these results are doubtful; see the notes after them.", "substrate": {"formula": "ZnTe", "space_group": "F-43m", "lattice_lengths_A": [6.085, 6.085, 6.085], "face": "(110)", "cells_in_the_ending": 1, "outer_planes_before_relaxing": "ZnTe, ZnTe at 2.2 Å", "on_the_relaxed_bare_face": "each element's outermost atom lies at a depth of 0.0 Å for Te and 0.7 Å for Zn", "hse06_gap_eV": 2.03, "r2scan_rvv10_gap_without_spin_orbit_coupling_eV": 1.83, "spin_orbit_coupling_included": true, "bare_ionisation_energy_eV": 5.37, "bare_electron_affinity_eV": 3.33}, "film": {"formula": "LiZnN", "space_group": "F-43m", "lattice_lengths_A": [4.86, 4.86, 4.86], "face": "(110)", "cells_in_the_ending": 1, "outer_planes_before_relaxing": "LiZnN, LiZnN at 1.7 Å", "on_the_relaxed_bare_face": "each element's outermost atom lies at a depth of 0.0 Å for Li, 0.3 Å for N and 0.5 Å for Zn", "note": "The lattice lengths are the unstrained crystal's, and the bare levels the strained film's.", "hse06_gap_eV": 1.9, "r2scan_rvv10_gap_without_spin_orbit_coupling_eV": 1.03, "spin_orbit_coupling_included": true, "bare_ionisation_energy_eV": 4.7, "bare_electron_affinity_eV": 2.8}, "fit": "3 cells of LiZnN(110) on 2 of ZnTe(110), with [1-1-2] along [001], in 52.4 Å² and 153 atoms; the film is strained by +2.2% and +2.2% in the plane and −1.0% along its normal", "values": {"valence_offset_eV": -0.4, "conduction_offset_eV": -0.53, "work_of_separation_J_per_m2": 0.89, "shortest_distance_across_A": 1.93, "interface_dipole_eV": -1.07, "alignment": "staggered (type II), with the lower conduction edge in LiZnN and the higher valence edge in ZnTe"}, "standard_errors": {}, "definitions": {"valence_offset_eV": "The film's valence edge less the substrate's.", "conduction_offset_eV": "The film's conduction edge less the substrate's.", "work_of_separation_J_per_m2": "The energy to part the interface into two relaxed slabs, with the film still strained.", "shortest_distance_across_A": "The shortest distance between an atom of the substrate and one of the film.", "interface_dipole_eV": "How far joining raises the film's levels against the substrate's, from where a common vacuum level puts them."}, "search": ["the learned potential PET-MAD, with D3's dispersion, relaxed 32 placings, and has a work of separation of 0.93 J/m² for this one", "ZnTe ends, before relaxing and in one cell of its face, in ZnTe, ZnTe at 2.2 Å", "LiZnN ends, before relaxing and in one cell of its face, in LiZnN, LiZnN at 1.7 Å"], "other_endings": [], "bonding": "shortest distance across 1.93 Å (N–Zn, the film's atom first); contacts within 1.17 times their covalent radii and 0.7 Å of both atoms' shortest: N–Zn 3.8 per nm² at 1.93–1.96 Å, Li–Te 3.8 per nm² at 2.61–2.76 Å, Zn–Te 3.8 per nm² at 2.79–3.04 Å, Li–Zn 1.9 per nm² at 2.80 Å", "structure": {"cell_A": [[0.0, 6.085, 0.0], [-8.606, 0.0, 0.0], [0.0, 0.0, 53.76]], "symbols": "Zn Te Zn Te Zn Te Zn Te Zn Te Zn Te Zn Te Zn Te Zn Te Zn Te Zn Te Zn Te Zn Te Zn Te Zn Te Zn Te Zn Te Zn Te Li Zn N Li Zn N Li Zn N Li Zn N Li Zn N Li Zn N Li Zn N Li Zn N Li Zn N Li Zn N Li Zn N Li Zn N Li Zn N Li Zn N Li Zn N Li Zn N Li Zn N Li Zn N Li Zn N Li Zn N Li Zn N Li Zn N Li Zn N Li Zn N Li Zn N Li Zn N Li Zn N Li Zn N Li Zn N Li Zn N Li Zn N Li Zn N Li Zn N Li Zn N Li Zn N Li Zn N Li Zn N Li Zn N Li Zn N", "substrate_atoms": 36, "positions_from_the_learned_potential_A": [[-4.31, 5.62, 7.52], [-2.15, 4.4, 6.79], [-2.15, 3.06, 9.05], [-4.31, 1.53, 9.16], [-4.3, 6.07, 11.3], [-2.15, 4.55, 11.26], [-2.15, 3.04, 13.42], [-4.3, 1.52, 13.42], [-4.3, 0.0, 15.58], [-2.15, 4.56, 15.58], [-2.15, 3.04, 17.73], [-4.3, 1.52, 17.73], [-4.27, 6.05, 19.87], [-2.12, 4.57, 19.83], [-2.09, 3.05, 21.93], [-4.28, 1.45, 22.07], [-5.25, 0.48, 24.42], [-2.11, 5.01, 23.83], [-0.01, 5.62, 7.52], [-6.46, 4.4, 6.79], [-6.46, 3.06, 9.05], [-0.0, 1.53, 9.16], [-8.61, 6.07, 11.3], [-6.45, 4.55, 11.26], [-6.45, 3.04, 13.42], [0.0, 1.52, 13.42], [0.0, 0.0, 15.58], [-6.45, 4.56, 15.58], [-6.45, 3.04, 17.73], [0.0, 1.52, 17.73], [-0.03, 0.12, 19.98], [-6.48, 4.66, 19.79], [-6.44, 2.91, 21.66], [-8.55, 1.52, 22.23], [-8.31, 4.66, 24.65], [-5.9, 4.08, 23.98], [-6.17, 4.69, 46.97], [-1.73, 4.51, 46.51], [-2.62, 2.72, 46.64], [-3.35, 3.75, 44.96], [-1.89, 1.69, 45.08], [-2.6, 5.74, 45.08], [-0.44, 2.68, 43.35], [-4.74, 2.67, 43.32], [-2.6, 2.69, 43.32], [-3.31, 3.7, 41.65], [-4.75, 5.73, 41.65], [-5.46, 3.7, 41.65], [-3.31, 0.66, 39.95], [-1.88, 4.72, 39.95], [-2.6, 2.69, 39.95], [-3.31, 3.7, 38.24], [-4.75, 5.73, 38.24], [-2.6, 5.73, 38.24], [-6.18, 4.72, 36.54], [-1.88, 4.72, 36.54], [-2.6, 2.69, 36.54], [-3.31, 3.7, 34.84], [-4.75, 5.73, 34.84], [-2.6, 5.73, 34.84], [-3.31, 0.66, 33.14], [-4.75, 2.69, 33.14], [-2.6, 2.69, 33.14], [-3.31, 3.7, 31.44], [-1.88, 1.67, 31.44], [-5.46, 3.7, 31.44], [-3.26, 0.67, 29.71], [-1.9, 4.68, 29.76], [-2.59, 2.68, 29.77], [-3.36, 3.67, 28.08], [-4.71, 5.72, 28.06], [-2.61, 5.66, 28.01], [-3.19, 0.58, 26.33], [-1.75, 4.35, 26.47], [-2.71, 2.58, 26.44], [-0.44, 2.67, 46.97], [-4.6, 2.48, 46.51], [-5.49, 0.69, 46.64], [-6.22, 1.72, 44.96], [-4.76, 5.75, 45.08], [-5.47, 3.71, 45.08], [-3.31, 0.65, 43.35], [-7.6, 0.64, 43.32], [-5.47, 0.66, 43.32], [-6.18, 1.67, 41.65], [-7.62, 3.7, 41.65], [-8.33, 1.67, 41.65], [-6.18, 4.72, 39.95], [-4.75, 2.69, 39.95], [-5.46, 0.66, 39.95], [-6.18, 1.67, 38.24], [-7.62, 3.7, 38.24], [-5.46, 3.7, 38.24], [-0.44, 2.69, 36.54], [-4.75, 2.69, 36.54], [-5.46, 0.66, 36.54], [-6.18, 1.67, 34.84], [-7.62, 3.7, 34.84], [-5.46, 3.7, 34.84], [-6.18, 4.72, 33.14], [-7.62, 0.66, 33.14], [-5.46, 0.66, 33.14], [-6.18, 1.67, 31.44], [-4.75, 5.73, 31.44], [-8.33, 1.67, 31.44], [-6.21, 4.68, 29.71], [-4.72, 2.68, 29.78], [-5.45, 0.67, 29.73], [-6.14, 1.78, 28.12], [-7.73, 3.67, 28.01], [-5.48, 3.73, 28.03], [-6.27, 4.76, 26.45], [-4.7, 2.67, 26.37], [-5.55, 0.78, 26.33], [-3.3, 0.64, 46.97], [-7.47, 0.45, 46.51], [-8.35, 4.75, 46.64], [-0.48, 5.78, 44.96], [-7.63, 3.72, 45.08], [-8.34, 1.68, 45.08], [-6.18, 4.71, 43.35], [-1.87, 4.7, 43.32], [-8.33, 4.72, 43.32], [-0.44, 5.73, 41.65], [-1.88, 1.67, 41.65], [-2.6, 5.73, 41.65], [-0.44, 2.69, 39.95], [-7.62, 0.66, 39.95], [-8.33, 4.72, 39.95], [-0.44, 5.73, 38.24], [-1.88, 1.67, 38.24], [-8.33, 1.67, 38.24], [-3.31, 0.66, 36.54], [-7.62, 0.66, 36.54], [-8.33, 4.72, 36.54], [-0.44, 5.73, 34.84], [-1.88, 1.67, 34.84], [-8.33, 1.67, 34.84], [-0.44, 2.69, 33.14], [-1.88, 4.72, 33.14], [-8.33, 4.72, 33.14], [-0.44, 5.73, 31.44], [-7.62, 3.7, 31.44], [-2.6, 5.73, 31.44], [-0.44, 2.68, 29.79], [-7.6, 0.63, 29.77], [-8.35, 4.72, 29.77], [-0.54, 5.77, 28.14], [-1.79, 1.75, 27.97], [-8.33, 1.71, 28.13], [-2.16, 2.33, 24.6], [-7.59, 0.7, 26.59], [-8.35, 4.93, 26.57]], "relaxed_positions_A": [[-4.31, 5.62, 7.52], [-2.15, 4.4, 6.79], [-2.15, 3.06, 9.05], [-4.31, 1.53, 9.16], [-4.3, 6.07, 11.3], [-2.15, 4.55, 11.26], [-2.15, 3.04, 13.42], [-4.3, 1.52, 13.42], [-4.3, 0.0, 15.58], [-2.15, 4.56, 15.58], [-2.15, 3.04, 17.73], [-4.3, 1.52, 17.73], [-4.26, 6.04, 19.88], [-2.11, 4.57, 19.82], [-2.08, 3.05, 21.92], [-4.28, 1.44, 22.08], [-5.28, 0.47, 24.44], [-2.08, 5.01, 23.8], [-0.01, 5.62, 7.52], [-6.46, 4.4, 6.79], [-6.46, 3.06, 9.05], [-0.0, 1.53, 9.16], [-8.61, 6.07, 11.3], [-6.45, 4.55, 11.26], [-6.45, 3.04, 13.42], [0.0, 1.52, 13.42], [0.0, 0.0, 15.58], [-6.45, 4.56, 15.58], [-6.45, 3.04, 17.73], [0.0, 1.52, 17.73], [-0.03, 0.11, 19.98], [-6.47, 4.66, 19.78], [-6.43, 2.91, 21.66], [-8.54, 1.52, 22.19], [-8.31, 4.64, 24.68], [-5.91, 4.07, 23.98], [-6.18, 4.7, 46.99], [-1.74, 4.51, 46.53], [-2.62, 2.72, 46.67], [-3.36, 3.75, 44.98], [-1.9, 1.69, 45.1], [-2.61, 5.74, 45.1], [-0.45, 2.68, 43.37], [-4.74, 2.67, 43.34], [-2.61, 2.69, 43.34], [-3.32, 3.7, 41.67], [-4.76, 5.73, 41.67], [-5.47, 3.7, 41.67], [-3.32, 0.66, 39.97], [-1.89, 4.72, 39.97], [-2.6, 2.69, 39.97], [-3.32, 3.7, 38.27], [-4.76, 5.73, 38.27], [-2.6, 5.73, 38.27], [-6.19, 4.72, 36.57], [-1.89, 4.72, 36.57], [-2.6, 2.69, 36.57], [-3.32, 3.7, 34.87], [-4.76, 5.73, 34.87], [-2.6, 5.73, 34.87], [-3.32, 0.66, 33.17], [-4.76, 2.69, 33.17], [-2.6, 2.69, 33.17], [-3.32, 3.7, 31.46], [-1.89, 1.68, 31.46], [-5.47, 3.7, 31.46], [-3.26, 0.67, 29.72], [-1.9, 4.68, 29.78], [-2.6, 2.68, 29.78], [-3.37, 3.67, 28.1], [-4.71, 5.72, 28.08], [-2.62, 5.67, 28.03], [-3.19, 0.59, 26.35], [-1.76, 4.36, 26.5], [-2.72, 2.59, 26.46], [-0.44, 2.67, 46.99], [-4.61, 2.48, 46.53], [-5.49, 0.69, 46.67], [-6.23, 1.73, 44.98], [-4.77, 5.75, 45.1], [-5.48, 3.71, 45.1], [-3.31, 0.65, 43.37], [-7.61, 0.64, 43.34], [-5.47, 0.66, 43.34], [-6.19, 1.68, 41.67], [-7.62, 3.7, 41.67], [-8.34, 1.68, 41.67], [-6.19, 4.72, 39.97], [-4.76, 2.69, 39.97], [-5.47, 0.66, 39.97], [-6.19, 1.68, 38.27], [-7.62, 3.7, 38.27], [-5.47, 3.7, 38.27], [-0.45, 2.69, 36.57], [-4.76, 2.69, 36.57], [-5.47, 0.66, 36.57], [-6.19, 1.68, 34.87], [-7.62, 3.7, 34.87], [-5.47, 3.7, 34.87], [-6.19, 4.72, 33.17], [-7.62, 0.66, 33.17], [-5.47, 0.66, 33.17], [-6.19, 1.68, 31.46], [-4.76, 5.73, 31.46], [-8.34, 1.68, 31.46], [-6.21, 4.68, 29.72], [-4.72, 2.68, 29.8], [-5.46, 0.67, 29.75], [-6.15, 1.78, 28.14], [-7.74, 3.67, 28.03], [-5.49, 3.74, 28.04], [-6.27, 4.78, 26.46], [-4.71, 2.67, 26.4], [-5.55, 0.78, 26.35], [-3.31, 0.64, 46.99], [-7.48, 0.45, 46.53], [-8.36, 4.75, 46.67], [-0.49, 5.78, 44.98], [-7.64, 3.72, 45.1], [-8.35, 1.68, 45.1], [-6.18, 4.71, 43.37], [-1.87, 4.7, 43.34], [-8.34, 4.72, 43.34], [-0.45, 5.73, 41.67], [-1.89, 1.68, 41.67], [-2.6, 5.73, 41.67], [-0.45, 2.69, 39.97], [-7.62, 0.66, 39.97], [-8.34, 4.72, 39.97], [-0.45, 5.73, 38.27], [-1.89, 1.68, 38.27], [-8.34, 1.68, 38.27], [-3.32, 0.66, 36.57], [-7.62, 0.66, 36.57], [-8.34, 4.72, 36.57], [-0.45, 5.73, 34.87], [-1.89, 1.68, 34.87], [-8.34, 1.68, 34.87], [-0.45, 2.69, 33.17], [-1.89, 4.72, 33.17], [-8.34, 4.72, 33.17], [-0.45, 5.73, 31.46], [-7.62, 3.7, 31.46], [-2.6, 5.73, 31.46], [-0.45, 2.67, 29.81], [-7.6, 0.63, 29.79], [-8.36, 4.72, 29.79], [-0.55, 5.77, 28.15], [-1.79, 1.75, 27.99], [-8.33, 1.71, 28.15], [-2.17, 2.38, 24.64], [-7.6, 0.7, 26.61], [-8.36, 4.93, 26.58]], "largest_force_eV_per_A": 0.035}, "notes_on_the_results": {"warnings": ["The joined cell has rearranged, moving an atom of Zn in ZnTe by 1.6 Å and an atom of Li in LiZnN by 2.5 Å, and another search could end elsewhere.", "The crystals have begun to react or mix, and the values include that. These atoms have lost at least half of their shortest bonds to their own crystal, and are bonded to the other: 1 Li of LiZnN (from N to Te)."]}, "run_times": ["structure search with the learned potential PET-MAD and D3 (153 atoms): 303 s on 16 vCPUs (Intel Xeon).", "r²SCAN+rVV10 potentials and edges of a bulk crystal in our DFT code, 2 runs (2 to 3 atoms): 3 to 4 s each on 16 vCPUs (AMD EPYC).", "HSE06 band edges of a bulk crystal in our DFT code, 2 runs (2 to 3 atoms): 5 to 26 s each on 16 vCPUs (AMD EPYC, Intel Xeon).", "r²SCAN+rVV10 relaxation of a slab in our DFT code, 3 runs (36 to 153 atoms): 55 to 273 s each on 16 vCPUs (Intel Xeon).", "r²SCAN+rVV10 single point of a slab in our DFT code, 3 runs (36 to 153 atoms): 37 to 283 s each on 16 vCPUs (Intel Xeon)."]}